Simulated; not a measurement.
{"formula": "Cs2Al2O3F2", "space_group": "C2/m", "property": "effective masses", "method": {"name": "r²SCAN without spin–orbit coupling or phonons, as the bare bands' conductivity masses, averaged over each edge's carriers at 300 K", "program": "The DFT code and BoltzTraP2 26.3.1", "known_error": "We have no test on bands as narrow as its holes', whose masses depend strongly on the functional, and whose real carriers often hop as small polarons, while in our tests the electrons' masses of 12 semiconductors were 8% off HSE06's."}, "notes": ["A carrier's mass is the harmonic mean over directions.", "The distance to the next band is the least at one k-point, among the states within 0.1 eV of the edge.", "Values are capped at 50 mₑ. A heavier mass is only rough, and the interpolation's noise can make it far too light.", "Coordinates of k are in the reciprocal axes of the conventional cell.", "The remaining notes are on the crystal's structure and ground state.", "The gap in r²SCAN is typically 20 to 30% too narrow, by our tests."], "values": {"electron_mass_mₑ": 0.43, "electron_masses_by_direction_mₑ": {"along b": 0.42, "at 23° from c": 0.43, "at 7° from [101]": 0.44}, "electron_density_of_states_mass_mₑ": 0.43, "effective_density_of_conduction_states_at_300_K_per_cm3": 7e+18, "conduction_bottom_at": "Γ", "distance_to_the_next_conduction_band_eV": 1.13, "hole_mass_mₑ": 6.1, "hole_masses_by_direction_mₑ": {"along b": 3.2, "along a": 5.6, "along c": "over 50"}, "hole_density_of_states_mass_mₑ": 8.0, "effective_density_of_valence_states_at_300_K_per_cm3": 5.7e+20, "valence_top_at": "zone-boundary point k = (0, 0, 0.5)", "distance_to_the_next_valence_band_eV": 0.1}, "structure": {"cell": {"a": 11.475, "b": 8.616, "c": 6.754, "beta": 90.8}, "sites": [["Cs", "4i", 0.0965, 0, 0.7347], ["Cs", "4i", 0.3494, 0, 0.3421], ["Al", "8j", 0.1271, 0.3078, 0.1263], ["O", "4e", 0.25, 0.25, 0], ["O", "4g", 0, 0.2581, 0], ["O", "4i", 0.3682, 0, 0.7979], ["F", "8j", 0.1263, 0.203, 0.3484]], "relaxed_in": "r²SCAN", "starting_structure": "a guess, made by putting other elements into another crystal's structure, and relaxing or resizing it with learned potentials"}, "ground_state": {"method": "r²SCAN", "program": "dft", "energy_above_hull_meV_per_atom": 0, "magnetic_order": "none"}, "notes_on_the_results": {"notes": ["The valence band comes within 0.02 eV of its top at Γ too.", "Holes, whose edge lies at the zone-boundary point k = (0, 0, 0.5): 3.23 mₑ along b, 5.62 along a and 370 along c, with a harmonic mean of 6.12. Their band comes within 0.02 eV of that edge at Γ, where the gap counts as direct. Their density-of-states mass, with all bands and valleys, is 8.02 mₑ. At the edge's own wavevector, the next band lies 0.23 eV lower. Among the states within 0.1 eV of the edge, that vertical distance falls to about 0.10 eV."]}, "run_times": {"this_property": ["r²SCAN single point with band energies, 6 runs (18 atoms, 30 k-points): from 7 s (bands at 150 k-points) to 51 s (bands at 320 k-points) on 16 vCPUs (Intel Xeon), summing to 2.0 min.", "BoltzTraP2, band interpolation and Boltzmann transport (18 atoms, 4 bands, 503 irreducible k-points): 13 s on 4 vCPUs (Intel Xeon).", "Together these used 33 vCPU-minutes."]}}